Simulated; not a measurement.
{"series": "The 180° wall on (21-30), an IDB* with a kink every 2½ cells, whose step moves those kinks, in crystals of the wurtzite family on their own lattices", "what_changes": "the crystal", "about": "These values are gathered from the members' own records, and the series may have further members that aren't given here. A pair of members is compared in the methods that have both. The methods disagree on it if two put it in opposite orders, each by more than any stated margin, and it's otherwise too close to tell if one is within that margin. Signs are counted likewise. A percentage is null where the mean size is within the margin. Agreement between methods doesn't show that they're right.", "quantities": [{"quantity": "the wall's energy, in mJ/m²", "methods_and_checks": ["Plane-wave PAW DFT at 0 K in the DFT code. r²SCAN+rVV10, r²SCAN and PBEsol each have their own structures, and the LDA and HSE06 are single points on the first's, scaled to their own lattices. No directly measured wall energy was found to check these against."], "members": [{"member": "AgI", "note": "The values are those of the plain join, though the search found a lower structure in at least one functional.", "r²SCAN+rVV10": 12.9, "r²SCAN": 26.2, "PBEsol": 27.8, "LDA": 22.1, "HSE06": 64.8}, {"member": "AlN", "r²SCAN+rVV10": 292.4, "r²SCAN": 278.4, "PBEsol": 287.6, "LDA": 302.9, "HSE06": 283.0}, {"member": "AlP", "r²SCAN+rVV10": 244.6, "r²SCAN": 231.6, "PBEsol": 226.2, "LDA": 239.3, "HSE06": 231.1}, {"member": "BN", "r²SCAN+rVV10": 939.4, "r²SCAN": 912.8, "PBEsol": 928.2, "LDA": 983.3, "HSE06": 930.6}, {"member": "BeO", "r²SCAN+rVV10": 258.3, "r²SCAN": 241.8, "PBEsol": 251.0, "LDA": 281.2, "HSE06": 233.2}, {"member": "CdS", "r²SCAN+rVV10": 135.4, "r²SCAN": 118.6, "PBEsol": 118.0, "LDA": 140.2, "HSE06": 107.4}, {"member": "CdSe", "r²SCAN+rVV10": 122.7, "r²SCAN": 107.1, "PBEsol": 106.0, "LDA": 126.0, "HSE06": 99.9}, {"member": "CuBr", "note": "The values are those of the plain join, though the search found a lower structure in at least one functional.", "r²SCAN+rVV10": 10.7, "r²SCAN": 15.6, "PBEsol": 9.4, "LDA": 17.3, "HSE06": 73.4}, {"member": "CuI", "note": "The values are those of the plain join, though the search found a lower structure in at least one functional.", "r²SCAN+rVV10": 28.4, "r²SCAN": 35.3, "PBEsol": 32.8, "LDA": 38.4, "HSE06": 77.5}, {"member": "GaN", "r²SCAN+rVV10": 389.9, "r²SCAN": 366.6, "PBEsol": 363.6, "LDA": 396.6, "HSE06": 354.4}, {"member": "GaP", "r²SCAN+rVV10": 306.8, "r²SCAN": 286.5, "PBEsol": 272.3, "LDA": 295.8, "HSE06": 274.0}, {"member": "InN", "note": "In r²SCAN+rVV10 the filled and empty levels of one structure lie only 0.07 eV apart, so its charges may not be where they are named. In LDA the filled and empty levels of one structure lie only 0.00 eV apart, so its charges may not be where they are named. In r²SCAN the filled and empty levels of one structure lie only 0.08 eV apart, so its charges may not be where they are named. In PBEsol the filled and empty levels of one structure lie only 0.00 eV apart, so its charges may not be where they are named.", "r²SCAN+rVV10": 256.7, "r²SCAN": 236.2, "PBEsol": 233.5, "LDA": 256.3, "HSE06": 228.9}, {"member": "LiI", "r²SCAN+rVV10": 32.0, "r²SCAN": 26.4, "PBEsol": 26.2, "LDA": 33.6, "HSE06": 24.2}, {"member": "MgS", "r²SCAN+rVV10": 103.9, "r²SCAN": 94.8, "PBEsol": 92.2, "LDA": 102.8, "HSE06": 87.6}, {"member": "MgSe", "r²SCAN+rVV10": 95.1, "r²SCAN": 86.0, "PBEsol": 83.7, "LDA": 93.6, "HSE06": 80.0}, {"member": "MgTe", "r²SCAN+rVV10": 83.9, "r²SCAN": 75.4, "PBEsol": 73.8, "LDA": 82.6, "HSE06": 72.6}, {"member": "SiC", "r²SCAN+rVV10": 540.9, "r²SCAN": 522.4, "PBEsol": 536.7, "LDA": 556.8, "HSE06": 545.2}, {"member": "ZnO", "r²SCAN+rVV10": 208.9, "r²SCAN": 189.0, "PBEsol": 182.4, "LDA": 211.9, "HSE06": 164.6}, {"member": "ZnS", "r²SCAN+rVV10": 195.9, "r²SCAN": 177.5, "PBEsol": 178.4, "LDA": 204.7, "HSE06": 158.1}, {"member": "ZnSe", "r²SCAN+rVV10": 172.6, "r²SCAN": 155.2, "PBEsol": 154.9, "LDA": 177.5, "HSE06": 141.8}], "agreement": {"margin": 2.0, "all methods": {"on_each_member's_sign": {"agree": 20, "disagree": 0}, "on_each_pair's_order": {"agree": 181, "disagree": 7, "too_close_to_tell": 2}}, "r²SCAN against r²SCAN+rVV10": {"on_each_member's_sign": {"agree": 20, "disagree": 0}, "on_each_pair's_order": {"agree": 187, "disagree": 1, "too_close_to_tell": 2}, "mean_difference": -12.4, "mean_absolute_difference_as_percent_of_the_mean_size": 6.7, "mean_absolute_difference_in_changes_between_members_as_percent_of_their_mean_size": 5.2}, "PBEsol against r²SCAN+rVV10": {"on_each_member's_sign": {"agree": 20, "disagree": 0}, "on_each_pair's_order": {"agree": 186, "disagree": 2, "too_close_to_tell": 2}, "mean_difference": -12.3, "mean_absolute_difference_as_percent_of_the_mean_size": 6.4, "mean_absolute_difference_in_changes_between_members_as_percent_of_their_mean_size": 6.0}, "LDA against r²SCAN+rVV10": {"on_each_member's_sign": {"agree": 20, "disagree": 0}, "on_each_pair's_order": {"agree": 187, "disagree": 2, "too_close_to_tell": 1}, "mean_difference": 6.57, "mean_absolute_difference_as_percent_of_the_mean_size": 3.9, "mean_absolute_difference_in_changes_between_members_as_percent_of_their_mean_size": 5.4}, "HSE06 against r²SCAN+rVV10": {"on_each_member's_sign": {"agree": 20, "disagree": 0}, "on_each_pair's_order": {"agree": 181, "disagree": 7, "too_close_to_tell": 2}, "mean_difference": -9.95, "mean_absolute_difference_as_percent_of_the_mean_size": 12.1, "mean_absolute_difference_in_changes_between_members_as_percent_of_their_mean_size": 14.4}}}, {"quantity": "the barrier to one step of the whole wall, in mJ/m²", "methods_and_checks": ["Plane-wave PAW DFT at 0 K in the DFT code. r²SCAN+rVV10, r²SCAN and PBEsol each have their own structures, and the LDA and HSE06 are single points on the first's, scaled to their own lattices. These barriers are for a periodic cell, and none has been checked against a measurement. In AlN eight defects' effects on one changed by 100% of their mean size, on average, in a cell of twice the area."], "members": [{"member": "AgI", "note": "The values are those of the plain join, though the search found a lower structure in at least one functional. In r²SCAN+rVV10: The band passes a form that lies at least 45 meV below both its ends (24% of its height), which the values leave out. In r²SCAN: The band passes a form that lies at least 19 meV below both its ends (13% of its height), which the values leave out. In PBEsol: The band passes a form that lies at least 29 meV below both its ends (15% of its height), which the values leave out. A barrier is its band's top over that join, and the images can step over a well. ", "r²SCAN+rVV10": 24.5, "r²SCAN": 21.5, "PBEsol": 29.1, "LDA": 37.2, "HSE06": 16.4}, {"member": "AlN", "r²SCAN+rVV10": 200.9, "r²SCAN": 201.0, "PBEsol": 183.2, "LDA": 193.3, "HSE06": 198.3}, {"member": "AlP", "r²SCAN+rVV10": 164.7, "r²SCAN": 165.7, "PBEsol": 151.1, "LDA": 155.7, "HSE06": 164.9}, {"member": "BN", "r²SCAN+rVV10": 630.5, "r²SCAN": 629.6, "PBEsol": 618.1, "LDA": 646.8, "HSE06": 660.9}, {"member": "BeO", "r²SCAN+rVV10": 195.3, "r²SCAN": 193.3, "PBEsol": 184.8, "LDA": 201.3, "HSE06": 194.5}, {"member": "CdS", "r²SCAN+rVV10": 62.7, "r²SCAN": 61.8, "PBEsol": 66.7, "LDA": 73.0, "HSE06": 62.6}, {"member": "CdSe", "r²SCAN+rVV10": 60.6, "r²SCAN": 59.8, "PBEsol": 64.8, "LDA": 70.2, "HSE06": 60.5}, {"member": "CuBr", "note": "The values are those of the plain join, though the search found a lower structure in at least one functional. In r²SCAN+rVV10: The band passes a form that lies at least 27 meV below both its ends (16% of its height), which the values leave out. In PBEsol: The band passes a form that lies at least 37 meV below both its ends (19% of its height), which the values leave out. A barrier is its band's top over that join, and the images can step over a well. ", "r²SCAN+rVV10": 33.1, "r²SCAN": 32.0, "PBEsol": 37.7, "LDA": 46.4, "HSE06": 28.3}, {"member": "CuI", "note": "The values are those of the plain join, though the search found a lower structure in at least one functional. In r²SCAN+rVV10: The band passes a form that lies at least 44 meV below both its ends (15% of its height), which the values leave out. A barrier is its band's top over that join, and the images can step over a well. ", "r²SCAN+rVV10": 51.3, "r²SCAN": 44.2, "PBEsol": 55.5, "LDA": 66.2, "HSE06": 26.5}, {"member": "GaN", "r²SCAN+rVV10": 209.3, "r²SCAN": 207.9, "PBEsol": 200.5, "LDA": 213.5, "HSE06": 208.5}, {"member": "GaP", "r²SCAN+rVV10": 196.0, "r²SCAN": 196.0, "PBEsol": 186.7, "LDA": 195.2, "HSE06": 195.0}, {"member": "InN", "note": "In r²SCAN+rVV10 the filled and empty levels of one structure lie only 0.07 eV apart, so its charges may not be where they are named. In LDA the filled and empty levels of one structure lie only 0.00 eV apart, so its charges may not be where they are named. In r²SCAN the filled and empty levels of one structure lie only 0.08 eV apart, so its charges may not be where they are named. In PBEsol the filled and empty levels of one structure lie only 0.00 eV apart, so its charges may not be where they are named.", "r²SCAN+rVV10": 135.2, "r²SCAN": 134.3, "PBEsol": 133.1, "LDA": 142.0, "HSE06": 138.2}, {"member": "LiI", "r²SCAN+rVV10": 21.2, "r²SCAN": 19.3, "PBEsol": 19.8, "LDA": 23.3, "HSE06": 18.4}, {"member": "MgS", "r²SCAN+rVV10": 68.4, "r²SCAN": 68.3, "PBEsol": 61.9, "LDA": 65.6, "HSE06": 66.7}, {"member": "MgSe", "r²SCAN+rVV10": 63.3, "r²SCAN": 63.0, "PBEsol": 57.1, "LDA": 61.0, "HSE06": 61.3}, {"member": "MgTe", "r²SCAN+rVV10": 56.0, "r²SCAN": 55.8, "PBEsol": 51.5, "LDA": 54.5, "HSE06": 54.3}, {"member": "SiC", "r²SCAN+rVV10": 382.8, "r²SCAN": 383.4, "PBEsol": 355.3, "LDA": 366.2, "HSE06": 389.8}, {"member": "ZnO", "r²SCAN+rVV10": 88.7, "r²SCAN": 87.4, "PBEsol": 86.8, "LDA": 96.3, "HSE06": 87.2}, {"member": "ZnS", "r²SCAN+rVV10": 88.1, "r²SCAN": 86.7, "PBEsol": 91.0, "LDA": 98.6, "HSE06": 84.0}, {"member": "ZnSe", "r²SCAN+rVV10": 81.9, "r²SCAN": 80.7, "PBEsol": 84.4, "LDA": 90.9, "HSE06": 78.5}], "agreement": {"margin": 2.0, "all methods": {"on_each_member's_sign": {"agree": 20, "disagree": 0}, "on_each_pair's_order": {"agree": 176, "disagree": 9, "too_close_to_tell": 5}}, "r²SCAN against r²SCAN+rVV10": {"on_each_member's_sign": {"agree": 20, "disagree": 0}, "on_each_pair's_order": {"agree": 186, "disagree": 0, "too_close_to_tell": 4}, "mean_difference": -1.14, "mean_absolute_difference_as_percent_of_the_mean_size": 0.9, "mean_absolute_difference_in_changes_between_members_as_percent_of_their_mean_size": 1.2}, "PBEsol against r²SCAN+rVV10": {"on_each_member's_sign": {"agree": 20, "disagree": 0}, "on_each_pair's_order": {"agree": 179, "disagree": 5, "too_close_to_tell": 6}, "mean_difference": -4.77, "mean_absolute_difference_as_percent_of_the_mean_size": 5.3, "mean_absolute_difference_in_changes_between_members_as_percent_of_their_mean_size": 7.1}, "LDA against r²SCAN+rVV10": {"on_each_member's_sign": {"agree": 20, "disagree": 0}, "on_each_pair's_order": {"agree": 179, "disagree": 6, "too_close_to_tell": 5}, "mean_difference": 4.13, "mean_absolute_difference_as_percent_of_the_mean_size": 5.8, "mean_absolute_difference_in_changes_between_members_as_percent_of_their_mean_size": 7.3}, "HSE06 against r²SCAN+rVV10": {"on_each_member's_sign": {"agree": 20, "disagree": 0}, "on_each_pair's_order": {"agree": 184, "disagree": 0, "too_close_to_tell": 6}, "mean_difference": -0.985, "mean_absolute_difference_as_percent_of_the_mean_size": 3.6, "mean_absolute_difference_in_changes_between_members_as_percent_of_their_mean_size": 6.0}}}]}